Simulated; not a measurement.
{"property": "how strain changes a point defect's energies", "host": "rhombohedral LaAlO3", "formula": "LaAlO3", "defect": "Ti on a site of Al", "symbol": "Ti_Al", "method": "Plane-wave PAW DFT, in a supercell of 160 sites with one k-point away from Γ, Gaussian smearing of 0.01 eV and no symmetry, at 0 K and without vibrations, dispersion or spin–orbit coupling. Each charge starts from its own lowest site, structure and spin, which a search of many sites, rebonded shapes and random moves had found in r²SCAN and HSE06, without strain. HSE06 relaxed the atoms to 0.005 eV/Å without strain, and to 0.01 at each strain of the series. DD-r²SCAN and r²SCAN each moved the atoms again, without strain. Each method has its own lattice and elastic constants, and its cutoff's middle is 510 eV in HSE06, 570 eV in DD-r²SCAN and 570 eV in r²SCAN. DD-r²SCAN is a dielectric-dependent global hybrid on r²SCAN, whose 22.6% of exact exchange is the inverse of r²SCAN's optical permittivity. Each relaxed cell was searched for lower electronic states, with an open shell's net spin held. A strained one starts from the unstrained structure and magnetic order, so another form may come lower under strain. Dipoles come from the stress less the perfect supercell's, averaged over the defect's own symmetry. Charged formation energies have Kumagai and Oba's correction, with r²SCAN's static permittivity and its slope in the strain. Their dipoles take the band edge's own slope, in place of the program's estimated offset.", "known_error": "Against measurements, and as a share of their mean size, HSE06 missed the volumes of 12 dopants in Si, Ge, GaAs and diamond by 20% on average, the pressure shifts of 16 levels in Si, Ge, GaAs and InP by 19%, and the traceless dipoles of 6 defects in Si and diamond by 26%, with every clear sign right. Most of those levels' shifts are largely the band's own. No other host was checked, and so no oxide or nitride.", "definitions": "Strain and stress are positive in tension. The conventional cell's a lies along x and its b in the plane of x and y, and tensors are listed as xx, yy, zz, yz, xz and xy. The elastic dipole is minus the formation energy's slope in the strain, with the atoms' chemical potentials fixed. The relaxation volume is that energy's slope in the pressure, where 1 Å³ is 6.24 meV/GPa. It's the crystal's change of volume at a fixed number of sites. An atom's listed neighbours are only its nearest, and may leave out bonds that are over about a tenth longer. A charged defect's values depend on where its electrons go, and have the Fermi level tied to the valence band's top unless they name the conduction band. Where a strain splits either edge, dipoles and slopes take its mean, while the series takes the highest valence state and the lowest conduction one. Under biaxial strain the crystal is a film on the named plane with a free face, and under uniaxial stress a bar along the named direction with free sides, both by linear elasticity. Slopes are for the printed orientation under each equivalent plane or direction. The series takes at each sign the one that lowers the energy most, as if the defect could turn. Each charge is oriented and turned by itself, so the difference of two charges' printed slopes needn't be a level's. The values hold only for the printed form and its copies under the host's symmetry. Any form on an unlike site or along an unlike bond wasn't strained, though it can lie close in energy and have slopes of the other sign.", "notes": ["This host's stress is far from linear in a strain of 1%, so its elastic constants, and the volumes and slopes that rest on them, are rough.", "All the methods share a supercell and k-point that needn't have the host's symmetry. Where an unpaired electron has nearly equal orbitals to choose from, that can pick one or turn the dipole.", "The series has no value for the charge 0 at a biaxial strain of -2% and a biaxial strain of -1%, since the whole supercell distorted, so the strained host may not be stable around it."], "host_crystal": {"space_group": "R-3c", "a_b_c_Å": {"HSE06": [5.359, 5.359, 13.07], "DD-r²SCAN": [5.341, 5.341, 13.046], "r²SCAN": [5.369, 5.369, 13.111]}, "volume_per_atom_Å3": {"HSE06": 10.83, "DD-r²SCAN": 10.74, "r²SCAN": 10.91}, "bulk_modulus_GPa": {"HSE06": 200, "DD-r²SCAN": 211, "r²SCAN": 200}, "elastic_constants_in_HSE06_GPa": {"C11": 333, "C12": 166, "C13": 95, "C14": 47, "C24": -47, "C33": 425, "C44": 115, "C56": 47, "C66": 83}, "band_gap_eV": {"HSE06": 5.46, "DD-r²SCAN": 6.22, "r²SCAN": 4.39}, "gap_under_pressure_meV_per_GPa": {"HSE06": -9.1, "DD-r²SCAN": -8.3, "r²SCAN": -5.9}, "dipole_to_add_per_unit_charge_for_the_conduction_band_in_HSE06_eV": [-3.9, -3.9, 2.6, 0.0, 0.0, 0.0]}, "states": [{"charge": 1, "net_spin_μB": 0, "structure_in_HSE06": {"point_group_within_0.1_Å": "-3", "in_words": "One Ti has 6 O at 1.93 Å, and lies on a site of Al, which in the perfect crystal has 6 neighbours at a mean 1.90 Å.", "nearest_atoms_Å": ["Ti 0.00 0.00 0.00", "O -0.21 1.56 1.10", "O 0.21 -1.56 -1.10", "O -1.25 -0.97 1.10", "O 1.25 0.97 -1.10", "O 1.46 -0.60 1.10", "O -1.46 0.60 -1.10"]}, "Bader_charges_and_volumes_in_HSE06": "Ti +2.40 e and 6.3 Å³; the perfect host's Al +2.59 e and 3.1 Å³; the perfect host's La +2.19 e and 16.3 Å³; the perfect host's O -1.59 e and 11.6 Å³", "elastic_dipole_eV": {"HSE06": [6.9, 6.9, 6.3, 0.0, 0.0, 0.0], "DD-r²SCAN": [7.5, 7.5, 6.8, 0.0, 0.0, 0.0], "r²SCAN": [7.3, 7.3, 6.6, 0.0, 0.0, 0.0]}, "relaxation_volume_Å3": {"HSE06": 5.4, "DD-r²SCAN": 5.5, "r²SCAN": 5.7}, "relaxation_volume_with_the_Fermi_level_at_the_conduction_band_Å3": {"HSE06": 3.9, "DD-r²SCAN": 4.2, "r²SCAN": 4.7}, "slopes_of_the_formation_energy": {"meV_per_%_of_biaxial_strain": {"(0 0 1)": {"HSE06": -111, "DD-r²SCAN": -120, "r²SCAN": -118}}, "meV_per_%_of_strain_under_uniaxial_stress": {"[1 0 0], [1 1 0], [0 1 0]": {"HSE06": -24, "DD-r²SCAN": -28, "r²SCAN": -26}}}}, {"charge": 0, "net_spin_μB": 1, "structure_in_HSE06": {"point_group_within_0.04_Å": "-1", "in_words": "One Ti has 6 O at 1.96 to 2.00 Å, and lies on a site of Al, which in the perfect crystal has 6 neighbours at a mean 1.90 Å. The largest moments, in μB, are 0.79 on Ti.", "nearest_atoms_Å": ["Ti 0.00 0.00 0.00", "O -1.50 -0.62 1.10", "O 1.50 0.62 -1.10", "O -0.25 -1.62 -1.15", "O 1.30 -1.04 1.11", "O 0.25 1.62 1.15", "O -1.30 1.04 -1.11"]}, "Bader_charges_and_volumes_in_HSE06": "Ti +2.04 e and 7.2 Å³", "elastic_dipole_eV": {"HSE06": [12.5, 12.4, 8.0, 0.6, 1.1, 0.6], "DD-r²SCAN": [13.2, 12.7, 9.8, 0.7, 1.1, 0.6], "r²SCAN": [13.4, 11.9, 6.5, 1.0, 0.3, 0.3]}, "relaxation_volume_Å3": {"HSE06": 8.8, "DD-r²SCAN": 9.1, "r²SCAN": 8.6}, "slopes_of_the_formation_energy": {"meV_per_%_of_biaxial_strain": {"(0 0 1)": {"HSE06": -213, "DD-r²SCAN": -215, "r²SCAN": -225}}, "meV_per_%_of_strain_under_uniaxial_stress": {"[1 0 0]": {"HSE06": -44, "DD-r²SCAN": -50, "r²SCAN": -55}, "[1 1 0]": {"HSE06": -51, "DD-r²SCAN": -53, "r²SCAN": -50}, "[0 1 0]": {"HSE06": -46, "DD-r²SCAN": -49, "r²SCAN": -46}}}}], "levels": [{"transition": "(+1/0)", "above_the_valence_band_eV": {"HSE06": 4.06, "DD-r²SCAN": 4.47, "r²SCAN": 3.53}, "growth_of_its_distance_from_the_valence_band_meV_per_GPa": {"HSE06": 22, "DD-r²SCAN": 22, "r²SCAN": 18}, "growth_of_its_distance_from_the_conduction_band_meV_per_GPa": {"HSE06": -31, "DD-r²SCAN": -30, "r²SCAN": -24}}], "agreement_of_the_methods": "Each of the defect's volumes and slopes has 3 methods. Of the 11 that aren't close to zero, they agree on every sign, and their range is a median 8% of the largest size. They agree on the order of the charges' volumes.", "series_in_HSE06": {"hydrostatic_pressure": {"volume_change_%": [-1.5, 0.0, 1.5], "pressure_GPa": [3.1, 0.0, -2.89], "band_gap_eV": [5.426, 5.456, 5.486], "charge_+1": {"change_in_formation_energy_meV": [105, 0, -99], "the_same_at_the_conduction_band_meV": [74, 0, -69], "mean_distance_from_Ti_to_its_6_nearest_O_Å": [1.916, 1.925, 1.933]}, "charge_0": {"change_in_formation_energy_meV": [169, 0, -162], "mean_distance_from_Ti_to_its_6_nearest_O_Å": [1.976, 1.987, 1.999]}, "(+1/0)_above_the_valence_band_eV": [4.128, 4.064, 4.0]}, "biaxial_strain_on_(0 0 1)": {"strain_%": [-2.0, -1.0, 0.0, 1.0, 2.0], "stress_GPa": [-9.81, -4.72, 0.0, 4.4, 8.5], "volume_change_per_unit_strain": 1.55, "band_gap_eV": [5.244, 5.36, 5.456, 5.516, 5.526], "rise_of_the_valence_top_beyond_its_mean_slope_meV": [13, 3, 0, 23, 87], "charge_+1": {"change_in_formation_energy_meV": [245, 118, 0, -83, -116], "the_same_at_the_conduction_band_meV": [33, 22, 0, -23, -47], "mean_distance_from_Ti_to_its_6_nearest_O_Å": [1.907, 1.915, 1.925, 1.934, 1.944]}, "charge_0": {"change_in_formation_energy_meV": [null, null, 0, -226, -446], "mean_distance_from_Ti_to_its_6_nearest_O_Å": [null, null, 1.987, 2.0, 2.013]}, "(+1/0)_above_the_valence_band_eV": [null, null, 4.064, 3.92, 3.733]}, "uniaxial_stress_along_[1 0 0]_unless_another_is_named": {"strain_%": [-1.0, 0.0, 1.0], "stress_GPa": [-2.82, 0.0, 3.0], "volume_change_per_unit_strain": 0.34, "band_gap_eV": [4.99, 5.456, 5.163], "rise_of_the_valence_top_beyond_its_mean_slope_meV": [78, 0, 32], "charge_+1": {"change_in_formation_energy_meV": [100, 0, 7], "the_same_at_the_conduction_band_meV": [-366, 0, -286], "mean_distance_from_Ti_to_its_6_nearest_O_Å": [1.923, 1.925, 1.927]}, "charge_0": {"direction": ["[1 0 0]", null, "[1 1 0]"], "change_in_formation_energy_meV": [26, 0, -48], "mean_distance_from_Ti_to_its_6_nearest_O_Å": [1.985, 1.987, 1.99]}, "(+1/0)_above_the_valence_band_eV": [3.989, 4.064, 4.008]}}, "run_times": ["HSE06 relaxation and search for lower states of the perfect supercell, in the DFT code (160 atoms): 37 s on one H200.", "HSE06 relaxation and search for lower states, in the DFT code, 2 runs (160 atoms): 32 to 77 s each on one H100.", "HSE06 relaxations and searches for lower states under strain of the perfect supercell, in the DFT code, 4 runs (160 atoms): 50 to 96 s each on one H200.", "HSE06 relaxations and searches for lower states under strain, in the DFT code, 2 runs (160 atoms): 373 to 497 s each on one H100.", "DD-r²SCAN relaxation and search for lower states of the perfect supercell, in the DFT code (160 atoms): 49 s on one H200.", "DD-r²SCAN relaxation and search for lower states, in the DFT code, 2 runs (160 atoms): 43 to 105 s each on one H100.", "r²SCAN relaxation and search for lower states of the perfect supercell, in the DFT code (160 atoms): 339 s on 8 vCPUs (AMD EPYC).", "r²SCAN relaxation and search for lower states, in the DFT code, 2 runs (160 atoms): 274 to 4,172 s each on 8 vCPUs (Intel Xeon)."]}